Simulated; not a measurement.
{"property": "nucleation of a metal on a surface: a small cluster, flat against heaped", "metal": "Pt", "atoms": 5, "substrate": "Rh(111)", "series": ["Pt clusters on Rh(111), by the number of atoms", "Clusters of 5 atoms on Rh(111), by the metal", "Clusters of 5 Pt atoms, by the substrate"], "slab": "The slab was cut from the bulk crystal, and its lowest 32 atoms are held. Its cell has 64 atoms.", "method": "Plane-wave PAW DFT, with a dipole correction, a 3×3 k-mesh and 0.15 eV of Gaussian smearing, from which the energies are extrapolated to none. PBEsol (cutoff 420 eV) chose the structures. r²SCAN+rVV10 (570 eV) and RPBE (420 eV) relaxed those again wherever they give a value, with no wider search. Each of these has its own lattice constant. In the DFT code each final energy had a search for lower electronic states with collinear spins, which doesn't try every magnetic order. There is no spin–orbit, zero-point or thermal term, and no vibrations were calculated. The free atom is in each method's lowest state, which needn't be the real atom's.", "search": "The learned potentials PET-MAD-S v1.6.0 and PET-OMat-S v1.0.0 (with D3) relaxed 200 random, grown and altered starts, and any that split or came within 4.3 Å of its periodic image was dropped. PBEsol at 420 eV on a 2×2 k-mesh shifted off Γ began to relax 19 of their low structures, and went on with 5, of which 2 had the full settings. A potential also chose some of the relaxations' steps, but every structure here ends on DFT's own forces (at most 0.06 eV/Å, or 0.08 in the other relaxed methods).", "definitions": "A cluster is heaped if an atom sits on top of others, or stands over 1.2 Å above one and clearly further from the slab, so an upright one counts. Any other is called flat, and can be tilted, puckered or even three-dimensional. Either may be a saddle. One under which a bond of the slab has parted counts apart, as reacted. Reactions, alloying and defects weren't searched for. But for their difference, the energies are of the lower of flat and heaped, and a positive binding is a gain.", "known_errors": "This method missed our own marks against measurements. In r²SCAN+rVV10, dimers' binding on metals had a median error of 47% (0.09 eV; always guessing the measured median gives 34%), too strong in 6 of 14, with the right sign in 10 of 11 changes over 0.1 eV. Lone atoms' binding, nearly all on metals, had a median error of 26% (0.53 eV; always guessing the measured median gives 15%), too strong in 21 of 26, with the right sign in 48 of 62 changes over 0.1 eV. Whether the flat cluster of six is the lower gave the observed wetting in 50 of 59 pairs, and wrongly said 'wets' in 9 and 'does not wet' in 0, while guessing that metals alone are wetted gets 50. No nitride, silica or passivated face was among these. A search of twice the effort from another seed, on 25 random pairs of this sort, ended over 0.1 eV lower for 8 of 129 structures and as much higher for 1 (by at most 1.2 eV, or 11% of that one's binding against free atoms). It found 6 forms that the first hadn't, and missed 3. With a denser mesh (and a metal one layer thicker) or a wider sheet, the binding per atom of 12 clusters of four against free atoms moved by at most 0.09 eV (2%). Heaped less flat moved by at most 0.11 eV (10% of its mean size), but for one case whose new search missed the lowest heap, by 2.0 eV.", "doubts": ["Some of these results are doubtful; see the notes after them."], "energies_eV": {"heaped less flat, for the whole cluster (positive if flat is lower)": {"PBEsol": 0.99, "r²SCAN+rVV10": 1.0, "RPBE": 0.75}, "binding per atom, against lone adatoms": {"PBEsol": 0.61, "r²SCAN+rVV10": 0.56, "RPBE": 0.4}, "binding of the last atom, against a lone adatom": {"PBEsol": 1.1, "r²SCAN+rVV10": 0.99, "RPBE": 0.69}, "energy per atom over the bulk metal": {"PBEsol": 0.57, "r²SCAN+rVV10": 0.59, "RPBE": 0.38}, "binding per atom, against free atoms": {"PBEsol": 5.84, "r²SCAN+rVV10": 5.52, "RPBE": 4.45}, "binding against two clusters, of 3 and 2 atoms": {"PBEsol": 1.22, "r²SCAN+rVV10": 1.06, "RPBE": 0.69}}, "agreement_on_the_sign": {"heaped less flat, for the whole cluster (positive if flat is lower)": "all 3 methods agree", "binding per atom, against lone adatoms": "all 3 methods agree"}, "structures_in_PBEsol": {"surface_cell_ang": [[10.69, 0.0], [5.35, 9.26]], "flat": {"shape": "planar", "raised_atoms": 0, "distances_between_neighbours_ang": [2.58, 2.62, 2.62, 2.66, 2.66, 2.71, 2.71], "each_atom's_nearest_in_the_slab_ang": ["Rh 2.57, Rh 2.58, Rh 2.61", "Rh 2.59, Rh 2.63, Rh 2.65", "Rh 2.66, Rh 2.66, Rh 2.70", "Rh 2.57, Rh 2.58, Rh 2.61", "Rh 2.59, Rh 2.63, Rh 2.65"], "heights_over_the_clean_slab's_highest_atom_but_H_ang": [2.08, 2.11, 2.16, 2.08, 2.12], "largest_move_of_a_slab_atom_but_H_ang": 0.07, "bader_charge_e": -0.69, "atoms'_Hirshfeld_moments_muB": [0.0, 0.0, 0.0, 0.0, 0.0], "moment_of_the_cell_muB": 0.0, "work_function_eV": 5.13, "binding_within_the_cluster_lifted_off_and_frozen_eV": 15.69, "binding_of_that_frozen_cluster_to_the_slab_eV": 13.53, "distance_to_its_periodic_image_ang": 5.5, "atoms_from_its_middle_ang": ["Pt -2.62 -0.90 -0.03", "Pt 1.29 1.40 0.00", "Pt 0.00 -0.99 0.05", "Pt 2.62 -0.90 -0.03", "Pt -1.29 1.40 0.00"], "nearest_slab_atoms_ang": ["Rh 2.72 0.63 -2.09", "Rh -2.72 0.63 -2.09", "Rh -1.34 -1.79 -2.10", "Rh 1.34 -1.79 -2.10", "Rh 1.35 2.95 -2.06", "Rh -1.35 2.95 -2.06", "Rh 4.03 -1.74 -2.06", "Rh -4.03 -1.74 -2.06", "Rh 0.00 0.59 -2.14"]}, "heaped": {"shape": "three-dimensional", "raised_atoms": 1, "distances_between_neighbours_ang": [2.59, 2.59, 2.6, 2.6, 2.69, 2.7, 2.75, 2.75], "each_atom's_nearest_in_the_slab_ang": ["Rh 4.12", "Rh 2.55, Rh 2.59, Rh 2.66", "Rh 2.58, Rh 2.59, Rh 2.64", "Rh 2.58, Rh 2.59, Rh 2.64", "Rh 2.54, Rh 2.59, Rh 2.66"], "heights_over_the_clean_slab's_highest_atom_but_H_ang": [3.81, 2.07, 2.08, 2.08, 2.07], "largest_move_of_a_slab_atom_but_H_ang": 0.09, "bader_charge_e": -0.52, "atoms'_Hirshfeld_moments_muB": [0.0, 0.0, 0.0, 0.0, 0.0], "moment_of_the_cell_muB": 0.0, "work_function_eV": 5.04, "binding_within_the_cluster_lifted_off_and_frozen_eV": 16.07, "binding_of_that_frozen_cluster_to_the_slab_eV": 12.15, "distance_to_its_periodic_image_ang": 7.0, "atoms_from_its_middle_ang": ["Pt 0.00 0.01 1.39", "Pt -1.35 1.37 -0.35", "Pt 1.35 -1.38 -0.34", "Pt -1.35 -1.38 -0.34", "Pt 1.35 1.37 -0.35"], "nearest_slab_atoms_ang": ["Rh 1.35 0.02 -2.51", "Rh -1.35 0.02 -2.51", "Rh -2.68 -2.31 -2.35", "Rh 2.68 -2.31 -2.35", "Rh 2.69 2.36 -2.34", "Rh -2.69 2.36 -2.34", "Rh 0.00 -2.35 -2.39", "Rh 0.00 2.40 -2.40"]}}, "lone_adatom": {"binding_against_the_free_atom_eV": {"PBEsol": 5.23, "r²SCAN+rVV10": 4.95, "RPBE": 4.05}, "in_PBEsol": {"each_atom's_nearest_in_the_slab_ang": ["Rh 2.53, Rh 2.53, Rh 2.53"], "heights_over_the_clean_slab's_highest_atom_but_H_ang": [2.01], "largest_move_of_a_slab_atom_but_H_ang": 0.04, "bader_charge_e": -0.21, "atoms'_Hirshfeld_moments_muB": [0.0], "moment_of_the_cell_muB": 0.0, "work_function_eV": 5.04}}, "free_atom's_unpaired_electrons": {"PBEsol": 2.0, "r²SCAN+rVV10": 2.0, "RPBE": 2.0}, "bulk_metal_cohesive_energy_eV": {"PBEsol": 6.41, "r²SCAN+rVV10": 6.11, "RPBE": 4.83}, "clean_slab_in_PBEsol": {"work_function_eV": 5.29}, "other_runs": "Those of the lone adatom, the clean slab and the other references are in this pair's record of two atoms, and each smaller cluster's in its own.", "notes_on_the_results": {"doubts": ["With 4 and 5 Pt a learned potential gave a lower structure that came too near its periodic image, such as an endless chain, so a larger cell may hold a lower and longer shape.", "The program questioned the state or energy of the flat cluster of 4 in r²SCAN+rVV10 (lower_energy_magnetic_state), the flat cluster in r²SCAN+rVV10 (lower_energy_magnetic_state), the heaped cluster in r²SCAN+rVV10 (lower_energy_magnetic_state) and the free atom in PBEsol (fractionally_occupied_shell).", "The clean slab is magnetic in r²SCAN+rVV10, which may be an artefact, and the energies there include whatever of that magnetism the metal quenches."]}, "run_times": ["search for a cluster's structures on the learned potential PET-MAD-S v1.6.0 (69 atoms): 354 s on 8 vCPUs (AMD EPYC).", "search for a cluster's structures on the learned potential PET-OMat-S v1.0.0 (69 atoms): 216 s on 8 vCPUs (AMD EPYC).", "PBEsol points of a first look at a cluster (first steps chosen on PET-MAD-S v1.6.0, corrected to them), in the DFT code, 11 runs (69 atoms): 56 to 183 s each on 8 vCPUs (AMD EPYC, AMD EPYC 9755, Intel Xeon).", "PBEsol points of a first look at a cluster (first steps chosen on PET-OMat-S v1.0.0, corrected to them), in the DFT code, 8 runs (69 atoms): 60 to 170 s each on 8 vCPUs (AMD EPYC, Intel Xeon).", "PBEsol points that relax a cluster, with the search for lower states (first steps chosen on PET-OMat-S v1.0.0, corrected to them), in the DFT code (69 atoms): 342 s on 16 vCPUs (AMD EPYC).", "PBEsol points that relax a cluster, with the search for lower states (first steps chosen on PET-MAD-S v1.6.0, corrected to them), in the DFT code (69 atoms): 1,322 s on 16 vCPUs (Intel Xeon).", "r²SCAN+rVV10 points that relax a cluster, with the search for lower states (first steps chosen on PET-OMat-S v1.0.0, corrected to them), in the DFT code (69 atoms): 1,103 s on 16 vCPUs (Intel Xeon).", "RPBE points that relax a cluster, with the search for lower states (first steps chosen on PET-OMat-S v1.0.0, corrected to them), in the DFT code (69 atoms): 432 s on 16 vCPUs (AMD EPYC).", "PBEsol single points of a cluster lifted off its slab, with the search for lower states, in the DFT code, 2 runs (5 atoms): 63 to 141 s each on 8 vCPUs (AMD EPYC, Intel Xeon).", "r²SCAN+rVV10 points that relax a cluster, with the search for lower states (first steps chosen on PET-MAD-S v1.6.0, corrected to them), in the DFT code (69 atoms): 785 s on 16 vCPUs (AMD EPYC).", "RPBE points that relax a cluster, with the search for lower states (first steps chosen on PET-MAD-S v1.6.0, corrected to them), in the DFT code (69 atoms): 380 s on 16 vCPUs (AMD EPYC)."]}